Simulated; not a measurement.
{"property": "how strain changes a point defect's energies", "host": "orthorhombic Si2N2O", "formula": "Si2N2O", "defect": "Ti on a site of Si", "symbol": "Ti_Si", "method": "Plane-wave PAW DFT, in a supercell of 160 sites with one k-point away from Γ, Gaussian smearing of 0.01 eV and no symmetry, at 0 K and without vibrations, dispersion or spin–orbit coupling. Each charge starts from its own lowest site, structure and spin, which a search of many sites, rebonded shapes and random moves had found in r²SCAN and HSE06, without strain. HSE06 relaxed the atoms to 0.005 eV/Å without strain, and to 0.01 at each strain of the series. DD-r²SCAN and r²SCAN each moved the atoms again, without strain. Each method has its own lattice and elastic constants, and its cutoff's middle is 510 eV in HSE06, 570 eV in DD-r²SCAN and 570 eV in r²SCAN. DD-r²SCAN is a dielectric-dependent global hybrid on r²SCAN, whose 31.1% of exact exchange is the inverse of r²SCAN's optical permittivity. Each relaxed cell was searched for lower electronic states, with an open shell's net spin held. A strained one starts from the unstrained structure and magnetic order, so another form may come lower under strain. Dipoles come from the stress less the perfect supercell's, averaged over the defect's own symmetry. Charged formation energies have Kumagai and Oba's correction, with r²SCAN's static permittivity and its slope in the strain. Their dipoles take the band edge's own slope, in place of the program's estimated offset.", "known_error": "Against measurements, and as a share of their mean size, HSE06 missed the volumes of 12 dopants in Si, Ge, GaAs and diamond by 20% on average, the pressure shifts of 16 levels in Si, Ge, GaAs and InP by 19%, and the traceless dipoles of 6 defects in Si and diamond by 26%, with every clear sign right. Most of those levels' shifts are largely the band's own. No other host was checked, and so no oxide or nitride.", "definitions": "Strain and stress are positive in tension. The conventional cell's a lies along x and its b in the plane of x and y, and tensors are listed as xx, yy, zz, yz, xz and xy. The elastic dipole is minus the formation energy's slope in the strain, with the atoms' chemical potentials fixed. The relaxation volume is that energy's slope in the pressure, where 1 Å³ is 6.24 meV/GPa. It's the crystal's change of volume at a fixed number of sites. An atom's listed neighbours are only its nearest, and may leave out bonds that are over about a tenth longer. A charged defect's values depend on where its electrons go, and have the Fermi level tied to the valence band's top unless they name the conduction band. Where a strain splits either edge, dipoles and slopes take its mean, while the series takes the highest valence state and the lowest conduction one. Under biaxial strain the crystal is a film on the named plane with a free face, and under uniaxial stress a bar along the named direction with free sides, both by linear elasticity. The values hold only for the printed form and its copies under the host's symmetry. Any form on an unlike site or along an unlike bond wasn't strained, though it can lie close in energy and have slopes of the other sign.", "notes": ["By the search it can also take the charge -3, at which it wasn't strained.", "All the methods share a supercell and k-point that needn't have the host's symmetry. Where an unpaired electron has nearly equal orbitals to choose from, that can pick one or turn the dipole."], "host_crystal": {"space_group": "Cmc2_1", "a_b_c_Å": {"HSE06": [8.887, 5.506, 4.857], "DD-r²SCAN": [8.832, 5.474, 4.829], "r²SCAN": [8.885, 5.501, 4.856]}, "volume_per_atom_Å3": {"HSE06": 11.88, "DD-r²SCAN": 11.67, "r²SCAN": 11.87}, "bulk_modulus_GPa": {"HSE06": 143, "DD-r²SCAN": 147, "r²SCAN": 134}, "elastic_constants_in_HSE06_GPa": {"C11": 337, "C12": 91, "C13": 59, "C22": 260, "C23": 39, "C33": 337, "C44": 143, "C55": 64, "C66": 80}, "band_gap_eV": {"HSE06": 6.59, "DD-r²SCAN": 8.2, "r²SCAN": 5.63}, "gap_under_pressure_meV_per_GPa": {"HSE06": 57.8, "DD-r²SCAN": 63.2, "r²SCAN": 66.4}, "dipole_to_add_per_unit_charge_for_the_conduction_band_in_HSE06_eV": [11.1, 5.8, 9.1, 0.0, 0.0, 0.0]}, "states": [{"charge": 0, "net_spin_μB": 0, "structure_in_HSE06": {"point_group_within_0.1_Å": "1", "in_words": "One Ti has 1 O at 1.78 Å and 3 N at 1.86 to 1.88 Å, and lies on a site of Si, which in the perfect crystal has 4 neighbours at a mean 1.70 Å.", "nearest_atoms_Å": ["Ti 0.00 0.00 0.00", "O 1.71 0.38 -0.33", "N -0.44 -0.23 1.79", "N -0.42 -1.65 -0.79", "N -1.11 1.26 -0.82"]}, "Bader_charges_and_volumes_in_HSE06": "Ti +2.22 e and 8.0 Å³; the perfect host's N -2.39 e and 17.4 Å³; the perfect host's O -1.69 e and 17.7 Å³; the perfect host's Si +3.24 e and 3.0 Å³", "elastic_dipole_eV": {"HSE06": [10.0, 6.1, 7.3, -2.0, -0.5, -0.2], "DD-r²SCAN": [10.5, 6.2, 7.5, -2.1, -0.6, -0.2], "r²SCAN": [9.7, 5.7, 7.3, -2.1, -0.5, -0.2]}, "relaxation_volume_Å3": {"HSE06": 8.4, "DD-r²SCAN": 8.4, "r²SCAN": 8.7}, "slopes_of_the_formation_energy": {"meV_per_%_of_biaxial_strain": {"(0 0 1)": {"HSE06": -140, "DD-r²SCAN": -146, "r²SCAN": -137}}, "meV_per_%_of_strain_under_uniaxial_stress": {"[1 0 0]": {"HSE06": -70, "DD-r²SCAN": -75, "r²SCAN": -71}}}}, {"charge": -1, "net_spin_μB": 1, "structure_in_HSE06": {"point_group_within_0.04_Å": "1", "in_words": "One Ti has 1 O at 1.84 Å and 3 N at 1.96 to 1.97 Å, and lies 0.18 Å from a site of Si, which in the perfect crystal has 4 neighbours at a mean 1.70 Å. The host's other largest moves are O by 0.44 Å. The largest moments, in μB, are 0.84 on Ti.", "nearest_atoms_Å": ["Ti 0.00 0.00 0.00", "O 1.75 0.51 -0.26", "N -1.30 1.23 -0.80", "N -0.47 -0.29 1.89", "N -0.51 -1.75 -0.75"]}, "Bader_charges_and_volumes_in_HSE06": "Ti +1.94 e and 9.2 Å³", "elastic_dipole_eV": {"HSE06": [17.2, 8.6, 11.6, -2.8, -0.2, 0.4], "DD-r²SCAN": [18.2, 8.6, 11.7, -3.0, -0.2, 0.4], "r²SCAN": [16.6, 8.2, 11.3, -2.9, -0.1, 0.5]}, "relaxation_volume_Å3": {"HSE06": 13.2, "DD-r²SCAN": 13.2, "r²SCAN": 13.7}, "relaxation_volume_with_the_Fermi_level_at_the_conduction_band_Å3": {"HSE06": 3.9, "DD-r²SCAN": 3.1, "r²SCAN": 3.0}, "slopes_of_the_formation_energy": {"meV_per_%_of_biaxial_strain": {"(0 0 1)": {"HSE06": -224, "DD-r²SCAN": -237, "r²SCAN": -221}}, "meV_per_%_of_strain_under_uniaxial_stress": {"[1 0 0]": {"HSE06": -128, "DD-r²SCAN": -139, "r²SCAN": -127}}}}], "levels": [{"transition": "(0/-1)", "above_the_valence_band_eV": {"HSE06": 4.3, "DD-r²SCAN": 5.03, "r²SCAN": 3.92}, "growth_of_its_distance_from_the_valence_band_meV_per_GPa": {"HSE06": 30, "DD-r²SCAN": 30, "r²SCAN": 31}, "growth_of_its_distance_from_the_conduction_band_meV_per_GPa": {"HSE06": 28, "DD-r²SCAN": 33, "r²SCAN": 35}}], "agreement_of_the_methods": "Each of the defect's volumes and slopes has 3 methods. Of the 9 that aren't close to zero, they agree on every sign, and their range is a median 7% of the largest size. They agree on the order of the charges' volumes.", "series_in_HSE06": {"hydrostatic_pressure": {"volume_change_%": [-1.5, 0.0, 1.5], "pressure_GPa": [2.08, 0.0, -2.21], "band_gap_eV": [6.716, 6.587, 6.467], "charge_0": {"change_in_formation_energy_meV": [109, 0, -122], "mean_distance_from_Ti_to_its_1_nearest_O_Å": [1.782, 1.783, 1.783]}, "charge_-1": {"change_in_formation_energy_meV": [172, 0, -183], "mean_distance_from_Ti_to_its_1_nearest_O_Å": [1.838, 1.838, 1.837]}, "(0/-1)_above_the_valence_band_eV": [4.363, 4.3, 4.24]}, "biaxial_strain_on_(0 0 1)": {"strain_%": [-2.0, -1.0, 0.0, 1.0, 2.0], "stress_GPa": [-6.86, -3.59, 0.0, 3.87, 7.85], "volume_change_per_unit_strain": 1.71, "band_gap_eV": [6.892, 6.735, 6.587, 6.447, 6.306], "rise_of_the_valence_top_beyond_its_mean_slope_meV": [-27, -7, 0, -6, -22], "charge_0": {"change_in_formation_energy_meV": [226, 128, 0, -158, -342], "mean_distance_from_Ti_to_its_1_nearest_O_Å": [1.775, 1.779, 1.783, 1.788, 1.794]}, "charge_-1": {"change_in_formation_energy_meV": [405, 212, 0, -238, -504], "mean_distance_from_Ti_to_its_1_nearest_O_Å": [1.836, 1.837, 1.838, 1.839, 1.842]}, "(0/-1)_above_the_valence_band_eV": [4.479, 4.385, 4.3, 4.22, 4.138]}, "uniaxial_stress_along_[1 0 0]": {"strain_%": [-1.0, 0.0, 1.0], "stress_GPa": [-2.97, 0.0, 3.0], "volume_change_per_unit_strain": 0.53, "band_gap_eV": [6.659, 6.587, 6.501], "charge_0": {"change_in_formation_energy_meV": [67, 0, -74], "mean_distance_from_Ti_to_its_1_nearest_O_Å": [1.777, 1.783, 1.788]}, "charge_-1": {"change_in_formation_energy_meV": [122, 0, -134], "mean_distance_from_Ti_to_its_1_nearest_O_Å": [1.833, 1.838, 1.842]}, "(0/-1)_above_the_valence_band_eV": [4.355, 4.3, 4.241]}}, "run_times": ["HSE06 relaxation and search for lower states of the perfect supercell, in the DFT code (160 atoms): 24 s on one H200.", "HSE06 relaxation and search for lower states, in the DFT code, 2 runs (160 atoms): 26 to 37 s each on one H100.", "HSE06 relaxations and searches for lower states under strain of the perfect supercell, in the DFT code, 3 runs (160 atoms): 44 to 80 s each on one H200.", "HSE06 relaxations and searches for lower states under strain, in the DFT code, 2 runs (160 atoms): 156 to 252 s each on one H100.", "DD-r²SCAN relaxation and search for lower states of the perfect supercell, in the DFT code (160 atoms): 47 s on one H200.", "DD-r²SCAN relaxation and search for lower states, in the DFT code, 2 runs (160 atoms): 48 to 60 s each on one H100.", "r²SCAN relaxation and search for lower states of the perfect supercell, in the DFT code (160 atoms): 101 s on 8 vCPUs (AMD EPYC).", "r²SCAN relaxation and search for lower states, in the DFT code, 2 runs (160 atoms): 624 to 1,229 s each on 8 vCPUs (Intel Xeon)."]}